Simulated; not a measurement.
{"series": "The ideal strength of fcc Ir in shear on (1 1 1) along [1 1 -2], by pressure", "what_changes": "the hydrostatic pressure", "about": "These values are gathered from the members' own records, and the series may have further members that aren't given here. A pair of members is compared in the methods that have both. The methods disagree on it if two put it in opposite orders, each by more than any stated margin, and it's otherwise too close to tell if one is within that margin. Signs are counted likewise. A percentage is null where the mean size is within the margin. Agreement between methods doesn't show that they're right.", "quantities": [{"quantity": "the peak stress, in GPa", "methods_and_checks": [{"for": ["-2 GPa", "4 GPa", "8 GPa"], "about": "The ideal strength is the first peak of the true stress against the engineering strain, along a path that keeps the cell's periodicity and the symmetry that the load leaves. It is an upper bound for a crystal with no defects, and real ones usually fail far below it. Each functional followed its own path in VASP 6.6.1 (a patched build). Values of this sort haven't been checked against measurements."}, {"for": ["0 GPa"], "about": "The ideal strength is the first peak of the true stress against the engineering strain, along a path that keeps the cell's periodicity and the symmetry that the load leaves. It is an upper bound for a crystal with no defects, and real ones usually fail far below it. Each functional followed its own path in VASP 6.6.1 (a patched build). On the cases calculated so far, the main method missed its check against published measurements, most of them taken from abstracts or at second hand: a crystal's lowest limit in shear differed from the stress at an indenter's first pop-in by 38% (1.9 GPa) at the median of 22 crystals, and was the higher in 12, and the order was right in 83% of the pairs whose measurements differ by over 30%."}], "members": [{"member": "-2 GPa", "note": "In r²SCAN the path becomes unstable at about 10.9% strain and 18.0 GPa, which is 91% of its highest stress, by a soft phonon at q = (0.5, 0.5, 0.5). Beyond that the crystal would leave this path. It may fail there, or turn into a less symmetric form that carries more, which wasn't followed.", "r2SCAN": 19.7, "PBEsol": 20.3, "RPBE": 17.4}, {"member": "0 GPa", "note": "In r²SCAN the path becomes unstable at about 11.0% strain and 18.3 GPa, which is 91% of its highest stress, by a soft phonon at q = (0.5, 0.5, 0.5). Beyond that the crystal would leave this path. It may fail there, or turn into a less symmetric form that carries more, which wasn't followed.", "r2SCAN": 20.1, "PBEsol": 20.7, "RPBE": 17.8}, {"member": "4 GPa", "note": "In r²SCAN the path becomes unstable at about 11.1% strain and 19.1 GPa, which is 92% of its highest stress, by a soft phonon at q = (0.5, 0.5, 0.5). Beyond that the crystal would leave this path. It may fail there, or turn into a less symmetric form that carries more, which wasn't followed.", "r2SCAN": 20.8, "PBEsol": 21.4, "RPBE": 18.6}, {"member": "8 GPa", "note": "In r²SCAN the path becomes unstable at about 11.2% strain and 19.8 GPa, which is 92% of its highest stress, by a soft phonon at q = (0.5, 0.5, 0.5). Beyond that the crystal would leave this path. It may fail there, or turn into a less symmetric form that carries more, which wasn't followed.", "r2SCAN": 21.6, "PBEsol": 22.2, "RPBE": 19.4}], "agreement": {"margin": 0.2, "all methods": {"on_each_member's_sign": {"agree": 4, "disagree": 0}, "on_each_pair's_order": {"agree": 6, "disagree": 0}}, "PBEsol against r2SCAN": {"on_each_member's_sign": {"agree": 4, "disagree": 0}, "on_each_pair's_order": {"agree": 6, "disagree": 0}, "mean_difference": 0.6, "mean_absolute_difference_as_percent_of_the_mean_size": 2.9, "mean_absolute_difference_in_changes_between_members_as_percent_of_their_mean_size": 0.0}, "RPBE against r2SCAN": {"on_each_member's_sign": {"agree": 4, "disagree": 0}, "on_each_pair's_order": {"agree": 6, "disagree": 0}, "mean_difference": -2.25, "mean_absolute_difference_as_percent_of_the_mean_size": 10.9, "mean_absolute_difference_in_changes_between_members_as_percent_of_their_mean_size": 6.3}}}, {"quantity": "the strain at the peak, in per cent", "methods_and_checks": [{"for": ["-2 GPa", "4 GPa", "8 GPa"], "about": "The ideal strength is the first peak of the true stress against the engineering strain, along a path that keeps the cell's periodicity and the symmetry that the load leaves. It is an upper bound for a crystal with no defects, and real ones usually fail far below it. Each functional followed its own path in VASP 6.6.1 (a patched build). Values of this sort haven't been checked against measurements."}, {"for": ["0 GPa"], "about": "The ideal strength is the first peak of the true stress against the engineering strain, along a path that keeps the cell's periodicity and the symmetry that the load leaves. It is an upper bound for a crystal with no defects, and real ones usually fail far below it. Each functional followed its own path in VASP 6.6.1 (a patched build). On the cases calculated so far, the main method missed its check against published measurements, most of them taken from abstracts or at second hand: a crystal's lowest limit in shear differed from the stress at an indenter's first pop-in by 38% (1.9 GPa) at the median of 22 crystals, and was the higher in 12, and the order was right in 83% of the pairs whose measurements differ by over 30%."}], "members": [{"member": "-2 GPa", "note": "In r²SCAN the path becomes unstable at about 10.9% strain and 18.0 GPa, which is 91% of its highest stress, by a soft phonon at q = (0.5, 0.5, 0.5). Beyond that the crystal would leave this path. It may fail there, or turn into a less symmetric form that carries more, which wasn't followed.", "r2SCAN": 15.0, "PBEsol": 15.2, "RPBE": 15.0}, {"member": "0 GPa", "note": "In r²SCAN the path becomes unstable at about 11.0% strain and 18.3 GPa, which is 91% of its highest stress, by a soft phonon at q = (0.5, 0.5, 0.5). Beyond that the crystal would leave this path. It may fail there, or turn into a less symmetric form that carries more, which wasn't followed.", "r2SCAN": 15.0, "PBEsol": 15.3, "RPBE": 15.0}, {"member": "4 GPa", "note": "In r²SCAN the path becomes unstable at about 11.1% strain and 19.1 GPa, which is 92% of its highest stress, by a soft phonon at q = (0.5, 0.5, 0.5). Beyond that the crystal would leave this path. It may fail there, or turn into a less symmetric form that carries more, which wasn't followed.", "r2SCAN": 15.1, "PBEsol": 15.4, "RPBE": 15.1}, {"member": "8 GPa", "note": "In r²SCAN the path becomes unstable at about 11.2% strain and 19.8 GPa, which is 92% of its highest stress, by a soft phonon at q = (0.5, 0.5, 0.5). Beyond that the crystal would leave this path. It may fail there, or turn into a less symmetric form that carries more, which wasn't followed.", "r2SCAN": 15.2, "PBEsol": 15.5, "RPBE": 15.2}], "agreement": {"margin": 2.0, "all methods": {"on_each_member's_sign": {"agree": 4, "disagree": 0}, "on_each_pair's_order": {"agree": 0, "disagree": 0, "too_close_to_tell": 6}}, "PBEsol against r2SCAN": {"on_each_member's_sign": {"agree": 4, "disagree": 0}, "on_each_pair's_order": {"agree": 0, "disagree": 0, "too_close_to_tell": 6}, "mean_difference": 0.275, "mean_absolute_difference_as_percent_of_the_mean_size": 1.8, "mean_absolute_difference_in_changes_between_members_as_percent_of_their_mean_size": null}, "RPBE against r2SCAN": {"on_each_member's_sign": {"agree": 4, "disagree": 0}, "on_each_pair's_order": {"agree": 0, "disagree": 0, "too_close_to_tell": 6}, "mean_difference": 0.0, "mean_absolute_difference_as_percent_of_the_mean_size": 0.0, "mean_absolute_difference_in_changes_between_members_as_percent_of_their_mean_size": null}}}]}